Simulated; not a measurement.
{"material": "Fm-3m KCl(100) on P4₃2₁2 ZnP₂(001)", "family": "junctions of semiconductors and insulators", "design": {"substrate": "ZnP2", "film": "KCl", "fit": 1}, "method": "One abrupt interface between two stoichiometric slabs in vacuum, at 0 K, with the film strained to the substrate. Indices are on the axes of each space group's standard setting. Each crystal was relaxed beforehand in r²SCAN+rVV10 in VASP. The learned potential PET-MAD ranked its faces and endings, and with D3 chose the arrangement, and but for magnetic metals and some other magnets set the film's thinning and inner displacements and each slab's far face, which DFT holds as they are. r²SCAN+rVV10 in our DFT code (PAW, 480 eV, dipole correction) relaxed up to 6 Å on each side of the interface, and the same atoms of each slab alone, for up to three pairs of endings. The values are those of the pair with the highest work of separation less the cost of its two cuts, which is the potential's less what the bare slabs gain in DFT. Band edges are those of the unstrained bulk crystals in HSE06, plus any spin–orbit shift from r²SCAN in VASP, lined up by the atoms' potentials in each slab's middle, and followed to the interface along any field there.", "check_against_measurements": {"summary": "The valence offsets were compared with published measurements on 103 pairs, whatever face was measured, and the conduction offsets on 40, many of them derived from measured gaps. They were 0.91 and 0.93 eV off (root mean square). Half of the valence offsets were within 0.38 eV, but 19 missed by over 1 eV, and the worst by 3.9 eV. Sorted afterwards, those with a face that is said to be made neutral by a partly filled plane, or with a warning of a field, did no better than predicting no change, and those with a gap of over 6 eV were about 1.2 eV off. The work and the dipole are unchecked. About a fifth of the library was added after this comparison: most of its magnets, ordered alloys and semimetals, every crystal of over 24 atoms, and those with Pr, Nd or a noble gas.", "properties": {"valence offset": {"bar": "missed, with a mean error in a change of 0.92 eV, against a bar of 0.35 and 1.76 for predicting no change", "least_change_taken_as_resolved": "0.95 eV"}, "conduction offset": {"bar": "missed, with a mean error in a change of 0.70 eV, against a bar of 0.35 and 1.42 for predicting no change", "least_change_taken_as_resolved": "0.95 eV"}}}, "known_limit": "Our DFT code often warns that a k-mesh, which is shifted off Γ, lacks the crystal's symmetry. For 107 bulk crystals with that warning, the HSE06 gaps were within 0.1 eV of VASP's. Its effect on the slabs is untested.", "warnings": ["Nothing tests how far the two crystals would react in time, or whether this interface could be grown. Other faces, endings or oxygen contents can give very different values."], "substrate": {"formula": "ZnP2", "space_group": "P4_32_12", "lattice_lengths_A": [5.037, 5.037, 18.366], "face": "(001)", "cells_in_the_ending": 1, "outer_planes_before_relaxing": "ZnP, P₂ at 1.4 Å, ZnP at 2.7 Å", "on_the_relaxed_bare_face": "each element's outermost atom lies at a depth of 0.0 Å for P and 0.4 Å for Zn", "hse06_gap_eV": 2.12, "r2scan_rvv10_gap_without_spin_orbit_coupling_eV": 1.59, "spin_orbit_coupling_included": true, "bare_ionisation_energy_eV": 5.39, "bare_electron_affinity_eV": 3.27}, "film": {"formula": "KCl", "space_group": "Fm-3m", "lattice_lengths_A": [6.24, 6.24, 6.24], "face": "(100)", "cells_in_the_ending": 1, "outer_planes_before_relaxing": "KCl, KCl at 3.1 Å", "on_the_relaxed_bare_face": "each element's outermost atom lies at a depth of 0.0 Å for Cl and 0.0 Å for K", "note": "The lattice lengths are the unstrained crystal's, and the bare levels the strained film's.", "hse06_gap_eV": 6.59, "r2scan_rvv10_gap_without_spin_orbit_coupling_eV": 5.81, "spin_orbit_coupling_included": false, "bare_ionisation_energy_eV": 7.18, "bare_electron_affinity_eV": 0.59}, "fit": "5 cells of KCl(100) on 4 of ZnP₂(001), with [031] along [100], in 101.5 Å² and 156 atoms; the film is strained by +2.1% and +2.1% in the plane and −0.3% along its normal", "values": {"valence_offset_eV": -2.96, "conduction_offset_eV": 1.51, "work_of_separation_J_per_m2": 0.24, "shortest_distance_across_A": 2.5, "interface_dipole_eV": -1.17, "alignment": "straddling (type I), with the lower conduction edge in ZnP₂ and the higher valence edge in ZnP₂"}, "standard_errors": {}, "definitions": {"valence_offset_eV": "The film's valence edge less the substrate's.", "conduction_offset_eV": "The film's conduction edge less the substrate's.", "work_of_separation_J_per_m2": "The energy to part the interface into two relaxed slabs, with the film still strained.", "shortest_distance_across_A": "The shortest distance between an atom of the substrate and one of the film.", "interface_dipole_eV": "How far joining raises the film's levels against the substrate's, from where a common vacuum level puts them."}, "search": ["the learned potential PET-MAD, with D3's dispersion, relaxed 32 placings, and has a work of separation of 0.28 J/m² for this one", "ZnP₂ ends, before relaxing and in one cell of its face, in ZnP, P₂ at 1.4 Å, ZnP at 2.7 Å", "KCl ends, before relaxing and in one cell of its face, in KCl, KCl at 3.1 Å"], "other_endings": [], "bonding": "shortest distance across 2.50 Å (Cl–Zn, the film's atom first); contacts within 1.17 times their covalent radii and 0.7 Å of both atoms' shortest: Cl–Zn 2.0 per nm² at 2.50–2.56 Å, K–P 3.0 per nm² at 3.10–3.40 Å, K–Zn 2.0 per nm² at 3.50–3.55 Å", "structure": {"cell_A": [[10.073, 0.0, 0.0], [0.0, 10.073, 0.0], [0.0, 0.0, 48.0]], "symbols": "Zn P P P P Zn Zn P P P P Zn Zn P P P P Zn Zn P P P P Zn Zn P P P P Zn Zn P P P P Zn Zn P P P P Zn Zn P P P P Zn Zn P P P P Zn Zn P P P P Zn Zn P P P P Zn Zn P P P P Zn Zn P P P P Zn Zn P P P P Zn Zn P P P P Zn Zn P P P P Zn K Cl K Cl K Cl K Cl K Cl K Cl K Cl K Cl K Cl K Cl K Cl K Cl K Cl K Cl K Cl K Cl K Cl K Cl K Cl K Cl K Cl K Cl K Cl K Cl K Cl K Cl K Cl K Cl K Cl K Cl", "substrate_atoms": 96, "positions_from_the_learned_potential_A": [[2.03, 4.4, 6.94], [3.63, 1.01, 6.53], [2.63, 2.39, 7.88], [0.03, 0.04, 7.93], [0.97, 1.59, 9.12], [4.34, 3.27, 9.27], [1.74, 0.68, 11.12], [3.43, 4.04, 11.28], [5.0, 4.94, 12.47], [2.56, 2.42, 12.51], [4.12, 1.52, 13.7], [0.77, 3.2, 13.85], [3.2, 0.77, 15.71], [1.52, 4.12, 15.87], [2.42, 2.56, 17.06], [4.94, 5.0, 17.1], [4.06, 3.41, 18.28], [0.7, 1.73, 18.47], [3.27, 4.27, 20.29], [1.55, 0.99, 20.53], [0.02, 0.1, 21.79], [2.46, 2.61, 21.77], [1.0, 3.64, 22.98], [4.39, 1.89, 22.97], [2.03, 9.44, 6.94], [3.63, 6.05, 6.53], [2.63, 7.43, 7.88], [0.03, 5.07, 7.93], [0.97, 6.63, 9.12], [4.34, 8.3, 9.27], [1.74, 5.72, 11.12], [3.43, 9.07, 11.28], [5.0, 9.98, 12.47], [2.56, 7.46, 12.51], [4.12, 6.56, 13.7], [0.77, 8.24, 13.85], [3.2, 5.81, 15.71], [1.52, 9.16, 15.87], [2.42, 7.6, 17.06], [4.94, 10.03, 17.1], [4.04, 8.47, 18.3], [0.68, 6.78, 18.42], [3.25, 9.42, 20.29], [1.6, 5.96, 20.38], [0.04, 5.06, 21.58], [2.39, 7.63, 21.6], [1.04, 8.58, 23.01], [4.39, 7.0, 22.53], [7.07, 4.4, 6.94], [8.67, 1.01, 6.53], [7.67, 2.39, 7.88], [5.07, 0.04, 7.93], [6.01, 1.59, 9.12], [9.38, 3.27, 9.27], [6.78, 0.68, 11.12], [8.47, 4.04, 11.28], [10.03, 4.94, 12.47], [7.6, 2.42, 12.51], [9.16, 1.52, 13.7], [5.81, 3.2, 13.85], [8.24, 0.77, 15.71], [6.56, 4.12, 15.87], [7.46, 2.56, 17.06], [9.98, 5.0, 17.1], [9.09, 3.41, 18.28], [5.74, 1.73, 18.44], [8.31, 4.31, 20.27], [6.65, 0.96, 20.44], [5.07, 0.08, 21.63], [7.48, 2.62, 21.66], [6.03, 3.6, 22.91], [9.32, 2.06, 23.01], [7.07, 9.44, 6.94], [8.67, 6.05, 6.53], [7.67, 7.43, 7.88], [5.07, 5.07, 7.93], [6.01, 6.63, 9.12], [9.38, 8.3, 9.27], [6.78, 5.72, 11.12], [8.47, 9.07, 11.28], [10.03, 9.98, 12.47], [7.6, 7.46, 12.51], [9.16, 6.56, 13.7], [5.81, 8.24, 13.85], [8.24, 5.81, 15.71], [6.56, 9.16, 15.87], [7.46, 7.6, 17.06], [9.98, 10.03, 17.1], [9.09, 8.47, 18.31], [5.71, 6.79, 18.43], [8.35, 9.39, 20.34], [6.64, 6.0, 20.4], [5.08, 5.04, 21.55], [7.41, 7.65, 21.67], [5.99, 8.64, 22.98], [9.43, 7.05, 22.54], [2.79, 5.0, 41.45], [3.79, 8.02, 41.47], [3.81, 8.03, 38.36], [2.78, 5.0, 38.36], [2.79, 5.0, 35.25], [3.79, 8.02, 35.25], [3.79, 8.02, 32.13], [2.79, 5.0, 32.13], [2.83, 5.05, 29.06], [3.82, 8.09, 28.97], [3.59, 8.17, 25.82], [2.95, 5.15, 26.02], [4.8, 0.97, 41.45], [5.81, 3.99, 41.47], [5.82, 4.0, 38.36], [4.8, 0.97, 38.36], [4.8, 0.97, 35.25], [5.81, 3.99, 35.25], [5.81, 3.99, 32.13], [4.8, 0.97, 32.13], [4.75, 0.98, 29.04], [5.84, 3.92, 29.04], [5.83, 4.02, 25.99], [4.47, 1.13, 25.29], [8.83, 2.98, 41.45], [9.84, 6.0, 41.47], [9.85, 6.02, 38.36], [8.82, 2.98, 38.36], [8.83, 2.99, 35.25], [9.84, 6.01, 35.25], [9.84, 6.01, 32.13], [8.83, 2.99, 32.13], [8.83, 2.93, 29.02], [9.85, 5.92, 28.99], [0.03, 6.1, 25.88], [8.67, 2.43, 25.36], [0.77, 9.03, 41.45], [1.78, 1.97, 41.47], [1.79, 1.99, 38.36], [0.77, 9.03, 38.36], [0.77, 9.03, 35.25], [1.78, 1.98, 35.25], [1.78, 1.98, 32.13], [0.77, 9.03, 32.13], [0.72, 9.03, 29.16], [1.77, 2.03, 28.99], [1.64, 2.09, 25.87], [0.68, 9.18, 26.27], [6.82, 7.01, 41.45], [7.82, 10.03, 41.47], [7.84, 10.04, 38.36], [6.81, 7.01, 38.36], [6.82, 7.02, 35.25], [7.82, 10.04, 35.25], [7.82, 10.04, 32.13], [6.82, 7.02, 32.13], [6.84, 6.98, 29.02], [7.72, 10.05, 28.95], [7.74, 9.66, 25.75], [7.07, 6.76, 25.98]], "relaxed_positions_A": [[2.03, 4.4, 6.94], [3.63, 1.01, 6.53], [2.63, 2.39, 7.88], [0.03, 0.04, 7.93], [0.97, 1.59, 9.12], [4.34, 3.27, 9.27], [1.74, 0.68, 11.12], [3.43, 4.04, 11.28], [5.0, 4.94, 12.47], [2.56, 2.42, 12.51], [4.12, 1.52, 13.7], [0.77, 3.2, 13.85], [3.2, 0.77, 15.71], [1.52, 4.12, 15.87], [2.42, 2.56, 17.06], [4.94, 5.0, 17.1], [4.05, 3.41, 18.29], [0.7, 1.73, 18.47], [3.28, 4.28, 20.3], [1.56, 1.02, 20.55], [0.02, 0.09, 21.81], [2.47, 2.62, 21.8], [1.02, 3.67, 23.01], [4.42, 1.9, 22.98], [2.03, 9.44, 6.94], [3.63, 6.05, 6.53], [2.63, 7.43, 7.88], [0.03, 5.07, 7.93], [0.97, 6.63, 9.12], [4.34, 8.3, 9.27], [1.74, 5.72, 11.12], [3.43, 9.07, 11.28], [5.0, 9.98, 12.47], [2.56, 7.46, 12.51], [4.12, 6.56, 13.7], [0.77, 8.24, 13.85], [3.2, 5.81, 15.71], [1.52, 9.16, 15.87], [2.42, 7.6, 17.06], [4.94, 10.03, 17.1], [4.03, 8.48, 18.3], [0.68, 6.78, 18.42], [3.26, 9.43, 20.3], [1.61, 5.98, 20.4], [0.06, 5.06, 21.6], [2.41, 7.65, 21.62], [1.07, 8.6, 23.03], [4.41, 7.01, 22.54], [7.07, 4.4, 6.94], [8.67, 1.01, 6.53], [7.67, 2.39, 7.88], [5.07, 0.04, 7.93], [6.01, 1.59, 9.12], [9.38, 3.27, 9.27], [6.78, 0.68, 11.12], [8.47, 4.04, 11.28], [10.03, 4.94, 12.47], [7.6, 2.42, 12.51], [9.16, 1.52, 13.7], [5.81, 3.2, 13.85], [8.24, 0.77, 15.71], [6.56, 4.12, 15.87], [7.46, 2.56, 17.06], [9.98, 5.0, 17.1], [9.09, 3.42, 18.28], [5.73, 1.73, 18.44], [8.32, 4.32, 20.28], [6.64, 0.99, 20.46], [5.08, 0.08, 21.66], [7.49, 2.63, 21.69], [6.06, 3.62, 22.94], [9.35, 2.06, 23.0], [7.07, 9.44, 6.94], [8.67, 6.05, 6.53], [7.67, 7.43, 7.88], [5.07, 5.07, 7.93], [6.01, 6.63, 9.12], [9.38, 8.3, 9.27], [6.78, 5.72, 11.12], [8.47, 9.07, 11.28], [10.03, 9.98, 12.47], [7.6, 7.46, 12.51], [9.16, 6.56, 13.7], [5.81, 8.24, 13.85], [8.24, 5.81, 15.71], [6.56, 9.16, 15.87], [7.46, 7.6, 17.06], [9.98, 10.03, 17.1], [9.08, 8.47, 18.31], [5.71, 6.79, 18.43], [8.35, 9.41, 20.34], [6.65, 6.01, 20.41], [5.1, 5.04, 21.57], [7.43, 7.67, 21.67], [6.02, 8.65, 23.0], [9.45, 7.07, 22.55], [2.78, 4.99, 41.45], [3.79, 8.01, 41.47], [3.8, 8.02, 38.36], [2.77, 4.99, 38.36], [2.78, 4.99, 35.24], [3.79, 8.01, 35.24], [3.79, 8.01, 32.13], [2.78, 4.99, 32.13], [2.82, 5.04, 29.05], [3.81, 8.08, 28.99], [3.62, 8.14, 25.81], [2.93, 5.13, 26.04], [4.8, 0.96, 41.45], [5.8, 3.98, 41.47], [5.81, 3.99, 38.36], [4.79, 0.96, 38.36], [4.79, 0.96, 35.24], [5.8, 3.98, 35.24], [5.8, 3.98, 32.13], [4.79, 0.96, 32.13], [4.75, 0.98, 28.99], [5.84, 3.92, 29.07], [5.82, 4.02, 26.01], [4.52, 1.12, 25.35], [8.83, 2.97, 41.45], [9.83, 5.99, 41.47], [9.84, 6.0, 38.36], [8.82, 2.97, 38.36], [8.82, 2.98, 35.24], [9.83, 6.0, 35.24], [9.83, 6.0, 32.13], [8.82, 2.98, 32.13], [8.83, 2.91, 28.96], [9.85, 5.92, 29.01], [-0.02, 6.08, 25.86], [8.69, 2.48, 25.44], [0.77, 9.02, 41.45], [1.77, 1.96, 41.47], [1.78, 1.98, 38.36], [0.76, 9.02, 38.36], [0.76, 9.02, 35.24], [1.77, 1.97, 35.24], [1.77, 1.97, 32.13], [0.76, 9.02, 32.13], [0.72, 9.01, 29.14], [1.77, 2.02, 29.01], [1.66, 2.06, 25.85], [0.67, 9.15, 26.27], [6.81, 7.0, 41.45], [7.82, 10.02, 41.47], [7.83, 10.03, 38.36], [6.8, 7.0, 38.36], [6.81, 7.0, 35.24], [7.82, 10.03, 35.24], [7.82, 10.03, 32.13], [6.81, 7.0, 32.13], [6.83, 6.98, 29.02], [7.72, 10.04, 28.98], [7.74, 9.7, 25.75], [7.03, 6.79, 26.01]], "largest_force_eV_per_A": 0.037}, "run_times": ["structure search with the learned potential PET-MAD and D3 (156 atoms): 425 s on 16 vCPUs (AMD EPYC).", "r²SCAN+rVV10 potentials and edges of a bulk crystal in our DFT code, 2 runs (2 to 24 atoms): 7 to 8 s each on 16 vCPUs (AMD EPYC).", "HSE06 band edges of a bulk crystal in our DFT code (24 atoms): 18 s on 60 vCPUs (AMD EPYC).", "HSE06 band edges of a bulk crystal in our DFT code (2 atoms): 7 s on 16 vCPUs (AMD EPYC).", "r²SCAN+rVV10 relaxation of a slab in our DFT code, 3 runs (60 to 156 atoms): 44 to 179 s each on 16 vCPUs (AMD EPYC, Intel Xeon).", "r²SCAN+rVV10 single point of a slab in our DFT code, 3 runs (60 to 156 atoms): 19 to 53 s each on 16 vCPUs (AMD EPYC)."]}